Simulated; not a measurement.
{"material": "Pnma HfSi(001) on I4₁/a NbO₂(101)", "family": "metals on semiconductors and insulators", "design": {"substrate": "NbO2", "film": "HfSi", "fit": 1}, "method": "One abrupt interface between two stoichiometric slabs in vacuum, at 0 K, with the film strained to the substrate. Indices are on the axes of each space group's standard setting. Each crystal was relaxed beforehand in r²SCAN+rVV10 in VASP. The learned potential PET-MAD ranked its faces and endings, and with D3 chose the arrangement, and but for magnetic metals and some other magnets set the film's thinning and inner displacements and each slab's far face, which DFT holds as they are. r²SCAN+rVV10 in our DFT code (PAW, 480 eV, dipole correction) relaxed up to 6 Å on each side of the interface, and the same atoms of each slab alone, for up to three pairs of endings. The values are those of the pair with the highest work of separation less the cost of its two cuts, which is the potential's less what the bare slabs gain in DFT. Band edges are those of the unstrained bulk crystals in HSE06, plus any spin–orbit shift from r²SCAN in VASP, lined up by the atoms' potentials in each slab's middle, and followed to the interface along any field there.", "check_against_measurements": {"summary": "The barriers were compared with published measurements on 249 pairs, whatever face was measured and with a pair's two barriers related by its measured gap, and were 0.45 eV off for electrons and 0.53 for holes (root mean square), with the largest misses on wide gaps. Their differences between two substrates under one metal beat predicting none, though for electrons only narrowly without the gaps of over 5 eV, but those between two metals on one substrate didn't: they were 0.44 eV off against 0.38, though 70% of those measured at 0.2 eV or more had the right sign. The works were compared with those of 62 pairs, mostly from liquid drops on ceramics or glass and then raised by 28% (the median by which the solid metals' calculated surface energies exceed their liquids' measured surface tensions), and were 0.76 J/m² too high on average, most of all on nitrides, SiC and diamond, and their differences were worse than predicting none (1.04 against 0.54 J/m²). The dipole is unchecked. Where two metals' barriers were calculated to differ by 0.65 eV or more, the measured difference was typically a third of that, so a ranking of metals is the calculation's, and may not hold in real contacts. The 25 electron barriers that were calculated at 0.6 eV or less, with 1.5 eV or more for holes, were 0.5 eV too low on average. About a fifth of the library was added after this comparison: most of its magnets, ordered alloys and semimetals, every crystal of over 24 atoms, and those with Pr, Nd or a noble gas. Eleven electron barriers with those metals, seven of them Cr's, were then 0.77 eV off, or 0.43 without Cr on BN, which was 2.2 eV too low. Three more were stopped unfinished.", "properties": {"electron barrier": {"bar": "missed, with an error in a change of substrate of 0.63 eV, against a bar of 0.40 and 1.31 for predicting no change", "least_change_taken_as_resolved": "0.65 eV"}, "hole barrier": {"bar": "missed, with an error in a change of substrate of 0.80 eV, against a bar of 0.40 and 1.71 for predicting no change", "least_change_taken_as_resolved": "0.8 eV"}}, "failed": {"a barrier's change between two metals on one substrate": "an error of 0.44 eV, against a bar of 0.40 and 0.38 for predicting no change", "work of separation": "an error in a change of 1.04 J/m², against a bar of 0.45 and 0.54 for predicting no change"}}, "known_limit": "Against measurements of liquid metals on crystals with a gap, this method's works of separation did worse than predicting no change. They are those of ideal, clean faces, and can be many times the measured ones, above all on diamond, SiC and nitrides. Our DFT code often warns that a k-mesh, which is shifted off Γ, lacks the crystal's symmetry. For 107 bulk crystals with that warning, the HSE06 gaps were within 0.1 eV of VASP's. Its effect on the slabs is untested.", "warnings": ["Only those faces of NbO₂ that have small cells were tried, so it may have one of lower energy.", "Nothing tests how far the two crystals would react in time, or whether this interface could be grown. Other faces, endings or oxygen contents can give very different values."], "caution": "Some of these results are doubtful; see the notes after them.", "substrate": {"formula": "NbO2", "space_group": "I4_1/a", "lattice_lengths_A": [13.685, 13.685, 5.986], "face": "(101)", "cells_in_the_ending": 1, "outer_planes_before_relaxing": "O₂, Nb₂O₄ at 0.8 Å, Nb₂ at 1.0 Å, O₄ at 1.5 Å (the cut goes through a plane of O₃, and leaves it partly filled, with O₂)", "on_the_relaxed_bare_face": "each element's outermost atom lies at a depth of 0.0 Å for O and 1.0 Å for Nb", "hse06_gap_eV": 1.52, "r2scan_rvv10_gap_without_spin_orbit_coupling_eV": 0.72, "spin_orbit_coupling_included": true, "bare_ionisation_energy_eV": 4.67, "bare_electron_affinity_eV": 3.15}, "film": {"formula": "HfSi", "space_group": "Pnma", "lattice_lengths_A": [6.853, 3.761, 5.218], "face": "(001)", "cells_in_the_ending": 1, "outer_planes_before_relaxing": "HfSi, HfSi at 1.3 Å, HfSi at 2.6 Å", "on_the_relaxed_bare_face": "each element's outermost atom lies at a depth of 0.0 Å for Si and 0.1 Å for Hf", "note": "The lattice lengths are the unstrained crystal's, and the bare levels the strained film's.", "bare_work_function_eV": 3.75}, "fit": "4 cells of HfSi(001) on 1 of NbO₂(101), with [120] along [1-1-1], in 102.2 Å² and 320 atoms; the film is strained by −0.2% and −0.7% in the plane and +0.2% along its normal", "values": {"electron_barrier_eV": 0.3, "hole_barrier_eV": 1.22, "work_of_separation_J_per_m2": 2.55, "shortest_distance_across_A": 1.73, "interface_dipole_eV": 0.3}, "standard_errors": {"electron_barrier_eV": 0.2, "hole_barrier_eV": 0.2, "interface_dipole_eV": 0.2}, "definitions": {"electron_barrier_eV": "The substrate's conduction edge less the Fermi level.", "hole_barrier_eV": "The Fermi level less the substrate's valence edge.", "work_of_separation_J_per_m2": "The energy to part the interface into two relaxed slabs, with the film still strained.", "shortest_distance_across_A": "The shortest distance between an atom of the substrate and one of the film.", "interface_dipole_eV": "How far joining raises the film's levels against the substrate's, from where a common vacuum level puts them.", "standard_errors": "Rough allowances for tied endings, a field in a slab, charge in r²SCAN's bands or a semimetal's gap on the k-mesh. They aren't statistical, and leave out the method's own error."}, "search": ["the learned potential PET-MAD, with D3's dispersion, relaxed 32 placings, and has a work of separation of 2.72 J/m² for this one", "NbO₂ ends, before relaxing and in one cell of its face, in O₂, Nb₂O₄ at 0.8 Å, Nb₂ at 1.0 Å, O₄ at 1.5 Å (the cut goes through a plane of O₃, and leaves it partly filled, with O₂)", "HfSi ends, before relaxing and in one cell of its face, in HfSi, HfSi at 1.3 Å, HfSi at 2.6 Å"], "other_endings": [], "bonding": "shortest distance across 1.73 Å (Si–O, the film's atom first); contacts within 1.17 times their covalent radii and 0.7 Å of both atoms' shortest: Si–O 2.0 per nm² at 1.73–1.77 Å, Hf–O 9.8 per nm² at 2.09–2.37 Å, Si–Nb 7.8 per nm² at 2.68–2.76 Å, Hf–Nb 3.9 per nm² at 3.09–3.25 Å", "structure": {"cell_A": [[10.129, 0.0, 0.0], [0.884, 10.091, 0.0], [0.0, 0.0, 53.76]], "symbols": "O O Nb O O O O Nb Nb Nb O O O O Nb O O O O Nb Nb Nb O O O O Nb Nb Nb O O O O Nb O O O O Nb Nb Nb O O O O Nb O O O O Nb O O O O Nb Nb Nb O O O O Nb O O O O Nb Nb Nb O O O O Nb Nb Nb O O O O Nb O O O O Nb Nb Nb O O O O Nb O O O O Nb O O O O Nb Nb Nb O O O O Nb O O O O Nb Nb Nb O O O O Nb Nb Nb O O O O Nb O O O O Nb Nb Nb O O O O Nb O O O O Nb O O O O Nb Nb Nb O O O O Nb O O O O Nb Nb Nb O O O O Nb Nb Nb O O O O Nb O O O O Nb Nb Nb O O O O Nb O O O O Nb O O O O Nb Nb Nb O O O O Nb O O O O Nb Nb Nb O O O O Nb Nb Nb O O O O Nb O O O O Nb Nb Nb O O O O Nb O O Hf Si Si Hf Hf Si Si Hf Hf Si Si Hf Hf Si Si Hf Hf Si Si Hf Hf Si Si Hf Hf Si Si Hf Hf Si Si Hf Hf Si Si Hf Hf Si Si Hf Hf Si Si Hf Hf Si Si Hf Hf Si Si Hf Hf Si Si Hf Hf Si Si Hf Hf Si Si Hf Hf Si Si Hf Hf Si Si Hf Hf Si Si Hf Hf Si Si Hf", "substrate_atoms": 240, "positions_from_the_learned_potential_A": [[6.45, 8.14, 6.91], [0.94, 3.19, 6.93], [2.05, 4.2, 8.0], [6.2, 5.37, 7.63], [8.22, 3.2, 7.63], [0.71, 0.34, 7.61], [3.57, 8.2, 7.62], [7.59, 9.23, 7.9], [9.63, 1.87, 7.87], [5.02, 6.9, 7.88], [0.81, 7.72, 8.42], [5.43, 2.7, 8.41], [8.15, 0.49, 8.09], [3.5, 5.51, 8.16], [6.8, 3.91, 8.7], [8.26, 7.81, 9.01], [5.3, 0.01, 8.85], [2.73, 2.77, 9.05], [0.69, 5.03, 9.04], [2.17, 8.96, 8.66], [4.08, 1.42, 9.34], [9.59, 6.47, 9.4], [10.16, 2.32, 9.69], [5.5, 7.43, 9.71], [2.61, 0.04, 9.8], [8.08, 5.12, 9.83], [8.61, 1.06, 10.21], [4.17, 5.98, 10.25], [6.91, 8.74, 10.39], [7.34, 2.48, 10.36], [5.44, 4.58, 10.39], [2.69, 7.57, 10.42], [0.85, 9.59, 10.41], [1.38, 3.6, 10.6], [4.71, 1.99, 11.08], [10.17, 7.03, 11.18], [2.69, 4.85, 11.25], [8.25, 9.83, 11.28], [3.31, 0.56, 11.65], [8.63, 5.79, 11.68], [1.5, 8.33, 11.71], [5.5, 9.2, 11.83], [7.3, 7.23, 11.76], [9.99, 4.25, 11.85], [1.92, 2.04, 11.84], [6.03, 3.2, 12.01], [4.57, 6.53, 12.25], [9.2, 1.44, 12.25], [7.37, 4.43, 12.61], [2.74, 9.46, 12.64], [0.4, 2.7, 12.97], [4.51, 3.9, 13.11], [6.58, 1.63, 13.12], [10.12, 8.79, 13.15], [1.84, 6.77, 13.16], [5.82, 7.66, 13.25], [7.89, 0.07, 13.31], [3.07, 5.31, 13.33], [9.22, 6.12, 13.71], [3.71, 1.07, 13.73], [7.26, 8.97, 13.88], [1.72, 3.9, 13.97], [5.05, 2.31, 14.32], [6.58, 6.26, 14.48], [4.5, 8.53, 14.49], [0.94, 1.35, 14.53], [9.22, 3.36, 14.53], [10.45, 7.25, 14.65], [3.07, 9.98, 14.68], [7.87, 4.72, 14.7], [8.46, 0.78, 15.1], [3.8, 5.79, 15.22], [1.75, 8.57, 15.23], [6.33, 3.49, 15.35], [7.8, 9.65, 15.75], [2.47, 4.38, 15.77], [5.23, 7.11, 15.8], [5.57, 0.91, 15.92], [3.72, 2.92, 15.92], [1.04, 5.83, 15.96], [9.09, 8.1, 15.97], [9.74, 1.97, 16.13], [2.94, 0.38, 16.48], [8.42, 5.39, 16.57], [0.96, 3.2, 16.72], [6.46, 8.24, 16.74], [2.47, 9.05, 17.12], [6.9, 4.21, 17.14], [9.86, 6.7, 17.2], [3.71, 7.59, 17.29], [5.56, 5.58, 17.3], [8.21, 2.65, 17.33], [0.15, 0.37, 17.34], [4.26, 1.57, 17.48], [2.8, 4.9, 17.81], [8.3, 9.93, 17.84], [5.61, 2.81, 18.1], [0.97, 7.84, 18.12], [8.76, 1.08, 18.45], [2.74, 2.28, 18.6], [4.81, 0.01, 18.61], [8.35, 7.17, 18.64], [10.2, 5.15, 18.64], [4.05, 6.04, 18.73], [7.0, 8.54, 18.79], [1.3, 3.69, 18.82], [7.45, 4.5, 19.2], [2.82, 9.54, 19.21], [5.49, 7.35, 19.36], [10.08, 2.28, 19.45], [3.28, 0.68, 19.81], [4.82, 4.64, 19.96], [2.74, 6.91, 19.98], [10.19, 9.82, 20.01], [7.45, 1.74, 20.02], [8.68, 5.63, 20.13], [1.31, 8.36, 20.17], [6.11, 3.1, 20.19], [7.58, 9.25, 20.58], [2.03, 4.17, 20.7], [10.11, 6.95, 20.72], [4.56, 1.87, 20.84], [6.03, 8.03, 21.23], [0.7, 2.76, 21.25], [3.46, 5.49, 21.28], [4.69, 9.38, 21.4], [1.95, 1.3, 21.41], [9.4, 4.21, 21.44], [7.32, 6.48, 21.46], [7.97, 0.35, 21.61], [2.06, 8.85, 21.96], [6.65, 3.77, 22.06], [9.32, 1.58, 22.21], [4.69, 6.62, 22.22], [0.7, 7.43, 22.6], [5.13, 2.59, 22.63], [8.09, 5.08, 22.68], [1.94, 5.97, 22.77], [3.79, 3.95, 22.78], [6.44, 1.03, 22.81], [9.4, 8.84, 22.82], [3.37, 10.04, 22.97], [1.04, 3.28, 23.29], [6.53, 8.31, 23.32], [3.84, 1.19, 23.58], [9.34, 6.22, 23.61], [7.88, 9.55, 23.94], [0.97, 0.66, 24.08], [3.93, 8.48, 24.09], [6.58, 5.55, 24.12], [8.43, 3.53, 24.13], [2.28, 4.42, 24.22], [5.24, 6.92, 24.28], [9.67, 2.07, 24.3], [5.68, 2.88, 24.68], [1.05, 7.92, 24.7], [3.72, 5.73, 24.85], [8.31, 0.66, 24.94], [2.4, 9.15, 25.29], [3.05, 3.02, 25.45], [0.97, 5.29, 25.46], [8.42, 8.2, 25.5], [5.69, 0.12, 25.5], [6.91, 4.01, 25.62], [9.67, 6.74, 25.65], [4.34, 1.48, 25.67], [5.81, 7.63, 26.07], [0.26, 2.55, 26.19], [8.34, 5.33, 26.2], [2.79, 0.25, 26.32], [4.26, 6.41, 26.71], [9.07, 1.14, 26.74], [1.69, 3.87, 26.77], [2.92, 7.76, 26.88], [1.07, 9.77, 26.89], [7.64, 2.59, 26.93], [5.56, 4.86, 26.94], [7.09, 8.82, 27.1], [10.42, 7.23, 27.45], [4.88, 2.15, 27.54], [8.43, 10.05, 27.69], [2.92, 5.0, 27.7], [9.07, 5.81, 28.09], [3.37, 0.96, 28.11], [6.32, 3.46, 28.17], [10.3, 4.35, 28.26], [2.02, 2.33, 28.27], [5.56, 9.5, 28.3], [7.63, 7.22, 28.31], [1.61, 8.42, 28.45], [9.33, 1.62, 28.8], [4.76, 6.67, 28.8], [2.97, 9.67, 29.06], [7.57, 4.62, 29.12], [6.08, 7.89, 29.4], [10.18, 9.09, 29.59], [2.14, 6.83, 29.59], [4.84, 3.92, 29.65], [6.65, 1.95, 29.68], [0.45, 2.75, 29.66], [3.3, 5.18, 29.65], [7.74, 0.26, 29.67], [3.94, 1.26, 30.2], [9.45, 6.34, 30.17], [2.0, 4.11, 30.45], [7.44, 9.19, 30.54], [0.86, 7.75, 30.98], [1.2, 1.34, 30.92], [9.29, 3.64, 30.96], [6.54, 6.5, 30.95], [4.74, 8.49, 30.97], [5.44, 2.63, 31.23], [8.1, 5.27, 30.99], [2.72, 0.07, 31.03], [3.81, 5.8, 31.45], [8.43, 0.76, 31.52], [6.72, 3.91, 31.85], [2.11, 8.92, 31.81], [2.4, 4.61, 32.67], [7.97, 9.49, 32.69], [9.78, 2.04, 32.09], [1.22, 6.18, 32.33], [9.44, 8.23, 32.25], [5.85, 1.13, 32.37], [3.93, 3.23, 32.27], [5.08, 7.01, 32.29], [8.61, 5.66, 32.81], [3.16, 0.56, 32.83], [6.59, 8.21, 33.04], [1.16, 3.16, 33.01], [7.37, 4.49, 34.04], [2.71, 9.57, 34.06], [4.37, 1.8, 34.01], [8.59, 2.87, 33.56], [0.32, 0.88, 33.75], [3.9, 7.93, 33.55], [5.87, 5.91, 33.77], [9.88, 6.86, 33.96], [1.09, 8.35, 34.36], [5.72, 3.31, 34.38], [1.79, 7.67, 46.74], [9.32, 7.74, 46.85], [1.56, 5.16, 45.8], [4.24, 4.99, 45.59], [9.99, 7.01, 44.26], [2.54, 6.85, 44.23], [4.84, 4.34, 43.04], [2.16, 4.5, 42.99], [1.91, 7.54, 41.68], [9.36, 7.7, 41.6], [1.54, 5.18, 40.45], [4.22, 5.02, 40.37], [9.98, 7.03, 39.07], [2.53, 6.87, 38.99], [4.83, 4.33, 37.81], [2.15, 4.52, 37.75], [1.81, 7.57, 36.39], [9.25, 7.7, 36.43], [1.58, 5.21, 35.17], [4.34, 4.93, 35.11], [9.16, 5.15, 46.74], [6.57, 5.22, 46.85], [8.93, 2.64, 45.8], [1.49, 2.47, 45.59], [7.23, 4.49, 44.26], [9.92, 4.33, 44.23], [2.09, 1.82, 43.04], [9.54, 1.98, 42.99], [9.29, 5.02, 41.68], [6.6, 5.18, 41.6], [8.92, 2.66, 40.45], [1.47, 2.5, 40.37], [7.22, 4.5, 39.08], [9.9, 4.34, 39.01], [2.09, 1.84, 37.87], [9.54, 1.97, 37.75], [9.34, 5.05, 36.46], [6.68, 5.2, 36.54], [8.8, 2.74, 35.28], [1.41, 2.46, 35.01], [6.41, 2.63, 46.74], [3.81, 2.7, 46.85], [6.18, 0.12, 45.8], [9.75, 10.04, 45.59], [4.48, 1.97, 44.26], [7.16, 1.81, 44.23], [10.35, 9.39, 43.04], [7.67, 9.55, 42.99], [6.53, 2.5, 41.68], [3.85, 2.66, 41.6], [6.16, 0.13, 40.45], [9.73, 10.07, 40.37], [4.48, 1.98, 39.07], [7.15, 1.83, 38.99], [10.34, 9.38, 37.82], [7.66, 9.56, 37.76], [6.43, 2.52, 36.39], [3.74, 2.65, 36.44], [6.23, 0.17, 35.16], [9.88, 9.97, 35.11], [3.66, 0.11, 46.74], [1.06, 0.17, 46.85], [4.31, 7.68, 45.8], [7.0, 7.52, 45.59], [2.61, 9.54, 44.26], [5.29, 9.38, 44.23], [7.59, 6.87, 43.04], [4.92, 7.02, 42.99], [4.66, 10.07, 41.68], [1.1, 0.13, 41.6], [4.29, 7.7, 40.45], [6.97, 7.54, 40.37], [2.6, 9.54, 39.08], [5.28, 9.38, 39.02], [7.6, 6.88, 37.87], [4.92, 7.01, 37.76], [3.84, 0.0, 36.47], [1.17, 0.16, 36.54], [4.18, 7.81, 35.3], [6.92, 7.52, 35.05]], "relaxed_positions_A": [[6.45, 8.14, 6.91], [0.94, 3.19, 6.93], [2.05, 4.2, 8.0], [6.2, 5.37, 7.63], [8.22, 3.2, 7.63], [0.71, 0.34, 7.61], [3.57, 8.2, 7.62], [7.59, 9.23, 7.9], [9.63, 1.87, 7.87], [5.02, 6.9, 7.88], [0.81, 7.72, 8.42], [5.43, 2.7, 8.41], [8.15, 0.49, 8.09], [3.5, 5.51, 8.16], [6.8, 3.91, 8.7], [8.26, 7.81, 9.01], [5.3, 0.01, 8.85], [2.73, 2.77, 9.05], [0.69, 5.03, 9.04], [2.17, 8.96, 8.66], [4.08, 1.42, 9.34], [9.59, 6.47, 9.4], [10.16, 2.32, 9.69], [5.5, 7.43, 9.71], [2.61, 0.04, 9.8], [8.08, 5.12, 9.83], [8.61, 1.06, 10.21], [4.17, 5.98, 10.25], [6.91, 8.74, 10.39], [7.34, 2.48, 10.36], [5.44, 4.58, 10.39], [2.69, 7.57, 10.42], [0.85, 9.59, 10.41], [1.38, 3.6, 10.6], [4.71, 1.99, 11.08], [10.17, 7.03, 11.18], [2.69, 4.85, 11.25], [8.25, 9.83, 11.28], [3.31, 0.56, 11.65], [8.63, 5.79, 11.68], [1.5, 8.33, 11.71], [5.5, 9.2, 11.83], [7.3, 7.23, 11.76], [9.99, 4.25, 11.85], [1.92, 2.04, 11.84], [6.03, 3.2, 12.01], [4.57, 6.53, 12.25], [9.2, 1.44, 12.25], [7.37, 4.43, 12.61], [2.74, 9.46, 12.64], [0.4, 2.7, 12.97], [4.51, 3.9, 13.11], [6.58, 1.63, 13.12], [10.12, 8.79, 13.15], [1.84, 6.77, 13.16], [5.82, 7.66, 13.25], [7.89, 0.07, 13.31], [3.07, 5.31, 13.33], [9.22, 6.12, 13.71], [3.71, 1.07, 13.73], [7.26, 8.97, 13.88], [1.72, 3.9, 13.97], [5.05, 2.31, 14.32], [6.58, 6.26, 14.48], [4.5, 8.53, 14.49], [0.94, 1.35, 14.53], [9.22, 3.36, 14.53], [10.45, 7.25, 14.65], [3.07, 9.98, 14.68], [7.87, 4.72, 14.7], [8.46, 0.78, 15.1], [3.8, 5.79, 15.22], [1.75, 8.57, 15.23], [6.33, 3.49, 15.35], [7.8, 9.65, 15.75], [2.47, 4.38, 15.77], [5.23, 7.11, 15.8], [5.57, 0.91, 15.92], [3.72, 2.92, 15.92], [1.04, 5.83, 15.96], [9.09, 8.1, 15.97], [9.74, 1.97, 16.13], [2.94, 0.38, 16.48], [8.42, 5.39, 16.57], [0.96, 3.2, 16.72], [6.46, 8.24, 16.74], [2.47, 9.05, 17.12], [6.9, 4.21, 17.14], [9.86, 6.7, 17.2], [3.71, 7.59, 17.29], [5.56, 5.58, 17.3], [8.21, 2.65, 17.33], [0.15, 0.37, 17.34], [4.26, 1.57, 17.48], [2.8, 4.9, 17.81], [8.3, 9.93, 17.84], [5.61, 2.81, 18.1], [0.97, 7.84, 18.12], [8.76, 1.08, 18.45], [2.74, 2.28, 18.6], [4.81, 0.01, 18.61], [8.35, 7.17, 18.64], [10.2, 5.15, 18.64], [4.05, 6.04, 18.73], [7.0, 8.54, 18.79], [1.3, 3.69, 18.82], [7.45, 4.5, 19.2], [2.82, 9.54, 19.21], [5.49, 7.35, 19.36], [10.08, 2.28, 19.45], [3.28, 0.68, 19.81], [4.82, 4.64, 19.96], [2.74, 6.91, 19.98], [10.19, 9.82, 20.01], [7.45, 1.74, 20.02], [8.68, 5.63, 20.13], [1.31, 8.36, 20.17], [6.11, 3.1, 20.19], [7.58, 9.25, 20.58], [2.03, 4.17, 20.7], [10.11, 6.95, 20.72], [4.56, 1.87, 20.84], [6.03, 8.03, 21.23], [0.7, 2.76, 21.25], [3.46, 5.49, 21.28], [4.69, 9.38, 21.4], [1.95, 1.3, 21.41], [9.4, 4.21, 21.44], [7.32, 6.48, 21.46], [7.97, 0.35, 21.61], [2.06, 8.85, 21.96], [6.65, 3.77, 22.06], [9.32, 1.58, 22.21], [4.69, 6.62, 22.22], [0.7, 7.43, 22.6], [5.13, 2.59, 22.63], [8.09, 5.08, 22.68], [1.94, 5.97, 22.77], [3.79, 3.95, 22.78], [6.44, 1.03, 22.81], [9.4, 8.84, 22.82], [3.37, 10.04, 22.97], [1.04, 3.28, 23.29], [6.53, 8.31, 23.32], [3.84, 1.19, 23.58], [9.34, 6.22, 23.61], [7.88, 9.55, 23.94], [0.97, 0.66, 24.08], [3.93, 8.48, 24.09], [6.58, 5.55, 24.12], [8.43, 3.53, 24.13], [2.28, 4.42, 24.22], [5.24, 6.92, 24.28], [9.67, 2.07, 24.3], [5.68, 2.88, 24.68], [1.05, 7.92, 24.7], [3.72, 5.73, 24.85], [8.31, 0.66, 24.94], [2.4, 9.15, 25.29], [3.05, 3.02, 25.45], [0.97, 5.29, 25.46], [8.42, 8.2, 25.5], [5.69, 0.12, 25.5], [6.91, 4.01, 25.62], [9.67, 6.74, 25.65], [4.34, 1.48, 25.67], [5.81, 7.63, 26.07], [0.26, 2.55, 26.19], [8.34, 5.33, 26.2], [2.79, 0.25, 26.32], [4.26, 6.41, 26.71], [9.07, 1.14, 26.74], [1.69, 3.87, 26.77], [2.92, 7.76, 26.88], [1.07, 9.77, 26.89], [7.64, 2.59, 26.93], [5.56, 4.86, 26.94], [7.09, 8.82, 27.1], [10.42, 7.23, 27.45], [4.88, 2.15, 27.54], [8.43, 10.05, 27.69], [2.92, 5.0, 27.7], [9.07, 5.81, 28.09], [3.37, 0.96, 28.11], [6.32, 3.46, 28.17], [10.3, 4.35, 28.26], [2.02, 2.33, 28.27], [5.56, 9.5, 28.3], [7.63, 7.22, 28.31], [1.61, 8.42, 28.45], [9.34, 1.62, 28.83], [4.75, 6.68, 28.8], [2.98, 9.67, 29.07], [7.58, 4.61, 29.11], [6.1, 7.91, 29.42], [10.19, 9.1, 29.56], [2.13, 6.85, 29.6], [4.84, 3.94, 29.65], [6.65, 1.93, 29.66], [0.48, 2.77, 29.66], [3.31, 5.21, 29.67], [7.76, 0.3, 29.71], [3.95, 1.3, 30.21], [9.47, 6.37, 30.16], [1.99, 4.13, 30.45], [7.43, 9.16, 30.53], [0.84, 7.75, 30.97], [1.22, 1.36, 30.91], [9.31, 3.63, 30.96], [6.56, 6.48, 30.94], [4.74, 8.49, 30.97], [5.4, 2.65, 31.22], [8.13, 5.26, 30.97], [2.73, 0.05, 31.0], [3.81, 5.86, 31.45], [8.49, 0.8, 31.47], [6.73, 3.91, 31.83], [2.12, 8.95, 31.82], [2.41, 4.69, 32.68], [8.0, 9.52, 32.68], [9.84, 2.05, 32.13], [1.18, 6.21, 32.32], [9.43, 8.22, 32.28], [5.87, 1.13, 32.34], [3.94, 3.28, 32.3], [5.13, 7.0, 32.31], [8.62, 5.64, 32.81], [3.19, 0.53, 32.82], [6.61, 8.19, 33.05], [1.21, 3.17, 32.99], [7.37, 4.45, 34.02], [2.7, 9.53, 34.01], [4.45, 1.73, 33.97], [8.62, 2.87, 33.56], [0.38, 0.89, 33.76], [3.93, 7.91, 33.54], [5.92, 5.89, 33.77], [9.92, 6.84, 33.94], [1.14, 8.3, 34.31], [5.79, 3.23, 34.32], [1.81, 7.69, 46.76], [9.34, 7.76, 46.87], [1.58, 5.18, 45.83], [4.26, 5.01, 45.61], [10.01, 7.03, 44.28], [2.56, 6.87, 44.25], [4.86, 4.36, 43.06], [2.18, 4.52, 43.01], [1.93, 7.56, 41.7], [9.38, 7.72, 41.62], [1.56, 5.2, 40.47], [4.24, 5.04, 40.39], [10.0, 7.05, 39.09], [2.55, 6.89, 38.99], [4.84, 4.36, 37.83], [2.18, 4.54, 37.77], [1.86, 7.59, 36.4], [9.31, 7.71, 36.44], [1.65, 5.22, 35.2], [4.38, 4.89, 35.08], [9.18, 5.17, 46.76], [6.59, 5.24, 46.87], [8.96, 2.66, 45.83], [1.51, 2.49, 45.61], [7.26, 4.51, 44.28], [9.94, 4.35, 44.25], [2.11, 1.84, 43.06], [9.56, 2.0, 43.01], [9.31, 5.04, 41.7], [6.63, 5.2, 41.62], [8.94, 2.67, 40.47], [1.49, 2.51, 40.39], [7.23, 4.52, 39.09], [9.92, 4.36, 39.0], [2.11, 1.86, 37.87], [9.56, 1.98, 37.74], [9.35, 5.06, 36.46], [6.67, 5.23, 36.52], [8.86, 2.72, 35.26], [1.51, 2.51, 34.96], [6.43, 2.65, 46.76], [3.83, 2.71, 46.87], [6.2, 0.13, 45.83], [9.77, 10.05, 45.61], [4.5, 1.99, 44.28], [7.18, 1.82, 44.25], [10.37, 9.41, 43.06], [7.69, 9.56, 43.01], [6.55, 2.51, 41.7], [3.87, 2.67, 41.62], [6.18, 0.15, 40.47], [9.75, 10.08, 40.39], [4.5, 2.01, 39.09], [7.18, 1.84, 38.99], [10.35, 9.4, 37.83], [7.69, 9.58, 37.78], [6.49, 2.54, 36.4], [3.8, 2.66, 36.43], [6.29, 0.18, 35.19], [9.89, 9.94, 35.09], [3.68, 0.12, 46.76], [1.08, 0.19, 46.87], [4.33, 7.7, 45.83], [7.02, 7.53, 45.61], [2.63, 9.55, 44.28], [5.31, 9.39, 44.25], [7.61, 6.88, 43.06], [4.94, 7.04, 43.01], [4.68, 10.08, 41.7], [1.12, 0.15, 41.62], [4.31, 7.72, 40.47], [7.0, 7.56, 40.39], [2.61, 9.57, 39.09], [5.29, 9.41, 39.0], [7.61, 6.91, 37.88], [4.93, 7.03, 37.74], [3.86, 0.01, 36.46], [1.17, 0.18, 36.52], [4.22, 7.8, 35.29], [7.01, 7.58, 35.02]], "largest_force_eV_per_A": 0.026}, "notes_on_the_results": {"warnings": ["Alone, the slab of NbO₂ has states deep in its gap, as a face that isn't fully reconstructed does. Its bare levels, the dipole and the work may therefore be far from a real surface's, and so may the line-up where the crystals hardly bond.", "The Fermi level has reached r²SCAN's own conduction band, whose carriers hold it back, so the barriers are less sure. The edges are read just behind the relaxed atoms."]}, "run_times": ["structure search with the learned potential PET-MAD and D3 (320 atoms): 1,218 s on 16 vCPUs (AMD EPYC).", "r²SCAN+rVV10 potentials and edges of a bulk crystal in our DFT code (48 atoms): 22 s on 16 vCPUs (AMD EPYC).", "HSE06 band edges of a bulk crystal in our DFT code (48 atoms): 22 s on 60 vCPUs (AMD EPYC).", "r²SCAN+rVV10 relaxation of a slab in our DFT code, 3 runs (80 to 320 atoms): 158 to 2,463 s each on 16 vCPUs (Intel Xeon).", "r²SCAN+rVV10 single point of a slab in our DFT code, 3 runs (80 to 320 atoms): 83 to 446 s each on 16 vCPUs (Intel Xeon)."]}